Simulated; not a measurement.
{"formula": "LiRaRhF6", "space_group": "P312", "property": "Bader charges", "method": {"name": "r²SCAN, with Bader's analysis of the density", "program": "our DFT code", "known_error": "In our tests on over 100 crystals, our DFT code's and VASP's mean charges of an element differed by 0.01 e in the median, and by about 0.3 e at most, in perchlorates, where our DFT code's match a calculation with all the electrons."}, "notes": ["A Bader charge is not an oxidation state: in a salt it's usually smaller, and in an alloy it also counts how the atoms share the space.", "Our own script averages the atoms' charges, and gives any maximum of the density on a bond between two like atoms of a non-metal or metalloid to those atoms.", "The values leave out spin–orbit coupling.", "The remaining notes are on the crystal's structure and ground state.", "Nearly all the compounds of Ra from which the hull is built are copies of like elements' compounds, so a missing competing phase is likelier than usual.", "In our tests on compounds of Rh, Ir, Pd, Pt or Au with oxygen or a halogen, the gap in r²SCAN was typically 30 to 50% narrower than HSE06's, which may itself be too wide.", "With spin–orbit coupling a gap in r²SCAN is usually too narrow, so it needn't be nearer the real one than the gap without."], "structure": {"cell": {"a": 5.327, "c": 5.818}, "sites": [["Li", "1a", 0, 0, 0], ["Ra", "1d", "1/3", "2/3", 0.5], ["Rh", "1e", "2/3", "1/3", 0], ["F", "6l", 0.344, 0.0425, 0.8076]], "relaxed_in": "r²SCAN", "starting_structure": "a guess, made by putting other elements into another crystal's structure, with its cell estimated from like compounds, by learned potentials and a fit to DFT's volumes"}, "values": {"mean_charges_e": {"Li": 0.92, "Ra": 1.8, "Rh": 1.66, "F": -0.73}, "mean_basin_volumes_Å3": {"Li": 3.1, "Ra": 30.3, "Rh": 12.1, "F": 15.7}}, "ground_state": {"method": "r²SCAN", "program": "our DFT code", "energy_above_hull_meV_per_atom": 0, "magnetic_order": "none"}, "notes_on_the_results": {"notes": ["The basins leave out 2% of the cell, where the density is under 0.001 electrons per bohr³."]}, "run_times": {"this_property": ["Our DFT code, r²SCAN single point with Bader charges (9 atoms, 7×7×7 k-mesh): 31 s on 4 vCPUs (Intel Xeon)."]}}